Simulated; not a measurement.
{"film": "amorphous InGaZnO₄ of low density (4.75 g/cm³)", "defect": "one H in an oxygen vacancy", "series": "Single H atoms in oxygen vacancies in amorphous InGaZnO₄ of low density (4.75 g/cm³), from site to site", "method": "Plane-wave PAW DFT in our DFT code, at the one k-point (¼, ¼, ¼) and at the film's own fixed lattice. r²SCAN found the structures, with the middle of a smooth cutoff at 330 eV in the searches and then at 540 eV. HSE06, DD-PBE0 and HISS are single points at those structures, at 510 eV. DD-PBE0 has 1/ε∞ = 0.337 of exact exchange, by the film's calculated ε∞, and HISS is a double range-separated hybrid. An even number of electrons was relaxed without spin, and then tested for a lower magnetic state in r²SCAN, but in the hybrids only at saddles with a narrow gap. \"HSE06, relaxed\" is no single point, but has each structure converged again in HSE06. At each charge DFT relaxed starting structures about the site, and for a full shell that stayed there a learned potential proposed more. The lowest form at the site was taken, which needn't be the lowest in the cell. Where hops were searched, it then settled, step by step, into any lower minimum that it reaches with its electrons kept, either over less than 0.2 eV or, if that minimum is no hop away, by a way no higher than its lowest hop. Values are for the settled form unless they say otherwise. Only forms with the H on metal were searched, and a hydroxyl beside trapped electrons may lie lower. Further electrons count as the defect's if a metal within 4.2 Å of the H has a good share of them, so their trap may be a new bond beside it. Some starts at −1 moved metals or an O by 1 to 3 Å to make room for one, and how fast such a form arises is unknown. The learned potential followed up only the first round of those starts, and only where that gave a new or lower form. A hop moves an O or H by over 1.5 Å to another site, or changes what an H is bonded to. It keeps any trapped electrons at every minimum and saddle on its way, and in r²SCAN has a barrier back of at least 0.15 eV. Its barrier is r²SCAN's highest saddle over the start, with no zero-point energy or correction for images. Where it has several, those within 0.1 eV of that one were tested too, and some lower ones, as where its prefactor is large. Its rate adds the waiting time over any of them that lengthens the wait by a quarter or more in some method. An untested one may still be the slowest. A rate is along that one way, and counts no time in any minimum but the start. A hop's end may fall further. A single hop may be undone, so these aren't the activation energies of diffusion. Climbing-image nudged elastic bands (NEBs) ran towards the likeliest neighbouring minima. A saddle was sought at each hump, and any that converged was relaxed down both sides, until saddles, or NEBs with no hump, joined the two ends, or a few rounds had run. The lowest hops found are given, with each sort of end in turn. Rates are from harmonic transition-state theory with quantum modes and no thermal expansion, times Skodje and Truhlar's tunnelling factor for a parabolic barrier. A prefactor is one saddle's rate divided by exp(−barrier/kT), so it includes the zero-point energy, which the barrier leaves out. Every method's rate has r²SCAN's prefactor, in which any other mode within 15 cm⁻¹ of zero counts as 15. The modes are the whole cell's, at the lower cutoff. Structures and charges are r²SCAN's. In, Ga and Zn count as bonded to O within 2.65, 2.35 and 2.5 Å, and to H within 2.45, 2.2 and 2.25. A bond to O is broken or made if it passes that by 0.15 Å on both sides. Coordinates are in Å from the O, the vacant site, the H or the middle of two H.", "film's_making": "The film is modelled by 8 cubic, periodic and stoichiometric cells of 168 atoms, with no surface and no hydrogen of their own. A learned potential cooled each from a melt, at 10 K/ps from 1,900 to 700 K, in a swollen box that it then released, which left it less dense, with wider voids. r²SCAN relaxed the cells to zero pressure, though a cube keeps a shear stress of about 1 GPa, and aged them: it put a vacancy (neutral, and +2) or a proton at each O, or a hydride beside each metal atom, relaxed, undid that and relaxed again, and kept any form that was over 0.04 eV lower with no O–O or metal–metal bond. A wider search can still find lower ones. A sputtered or ALD film isn't made so, and its structure may differ.", "known_errors": "At 34 sites r²SCAN's search was repeated with twice the effort and another seed. Of their 50 lowest barriers, 37 stayed within 0.05 eV. The rest moved by a median of 24%, and three several-fold, mostly as the defect began in another form. At the full cutoff and with opposite finite differences, 12 hops' r²SCAN prefactors moved by 0.08 of a decade (root mean square; 20%), but the harmonic approximation itself wasn't tested. Converged again in cells eight times as large, in r²SCAN at the lower cutoff, 61 barriers moved by 0.10 eV (root mean square; 12% of their mean), and most where the defect rearranges the film widely. Nine more had saddles whose filled level lay over r²SCAN's conduction edge or within 0.3 eV of it, and at least four of those ionised. Even with their electrons kept at the defect, the nine fell by 25% on average (17% in HSE06 at those structures), and two by over 75%. At the same structures, 31 r²SCAN barriers differed in VASP by 0.05 eV (root mean square; 6%). Against the RPA at the same structures, 36 barriers of defects with H were on average 12% lower in r²SCAN, and 7 to 8% in HSE06 and DD-PBE0, while HISS's scattered by 12%. For 24 of bare vacancies, the root mean square difference was 5% in HSE06 and DD-PBE0, 10% in r²SCAN and 14% in HISS.", "lab_check": "We found no measured barrier or rate that is known to be this defect's, so these values are unchecked. Models of films' anneals and transistors' drift that were built on like calculations have missed their tests against measurements.", "cell": {"atoms": "In24 Ga24 Zn24 O96", "side_Å": 13.65, "film's_density_g/cm³": 4.75}, "site": "cell 3, site 133 (Ga2Zn), an O that was chosen at random, apart from its cell's others", "charges": [{"charge": "+1", "start": {"vacant_O_site_in_the_perfect_film": {"its_metals_(and_how_many_O_each_has)": "Ga at 1.83 Å (4 O), Ga at 1.85 Å (4 O), Zn at 1.90 Å (3 O)", "Bader_charge_e": -1.31, "electron's_potential_energy_over_the_mean_at_O_eV": 0.28}, "hydrogen_is": "H on metal", "hydrogen": [{"nearest_O_Å": 2.617, "its_metals": "Ga at 1.73 Å (3 O), Ga at 1.75 Å (3 O)", "Bader_charge_e": -0.48}]}, "search": "36 relaxations at neighbouring places, 20 NEBs and 26 saddles", "ionising": "It can give electrons to the conduction band, as it becomes a hydroxyl. In r²SCAN the lowest such way found has its top 1.46 eV over the start. That is only an upper bound, and has no rate, since the band lies well over its true edge at this k-point.", "hops": [{"hop": "H moves among the metals", "saddles_on_the_way": 3, "at_the_highest": "a rearrangement on the way", "H_moves_Å": [2.57], "film's_change": {"furthest_move": "O by 2.31 Å", "move_over_0.5_Å": "3 O and 2 Ga", "bonds_broken": "1 In–O and 2 Zn–O", "bonds_made": "1 In–O, 2 Ga–O and 1 Zn–O"}, "saddle": {"its_unstable_mode_moves_most": "Ga", "hydrogen": [{"nearest_O_Å": 2.793, "its_metals": "Zn at 1.60 Å (3 O)", "Bader_charge_e": -0.46}], "atoms_within_3.5_Å_of_the_moving_H_xyz": "H 0.00 0.00 0.00; Zn 0.73 0.66 -1.27; In 1.05 -1.28 2.00; Ga -2.60 0.09 0.18; In -0.57 -2.68 -0.30; O -2.23 -1.60 0.49; O -0.51 0.19 -2.78; O 1.58 -2.39 0.27; O -0.63 -0.57 2.79; O 2.00 2.00 -1.42; O 2.32 0.41 2.20; O -2.72 1.35 1.43; O -0.06 2.48 2.29; O 2.17 -0.64 -2.52; O -0.09 -2.58 -2.33", "imaginary_wavenumber_cm⁻¹": 84}, "end": {"hydrogen_is": "H on metal", "hydrogen": [{"nearest_O_Å": 2.623, "its_metals": "Zn at 1.61 Å (3 O), In at 2.18 Å (4 O)", "Bader_charge_e": -0.44}]}, "end_over_the_start_eV": {"r²SCAN": 0.44, "HSE06": 0.38, "DD-PBE0": 0.38, "HISS": 0.36, "HSE06, relaxed": 0.38}, "barrier_eV": {"r²SCAN": 0.74, "HSE06": 0.68, "DD-PBE0": 0.69, "HISS": 0.68, "HSE06, relaxed": 0.68}, "barrier's_range_across_methods": {"eV": 0.07, "percent_of_their_mean": 9}, "zero-point_change_eV": -0.04, "rates": {"100 °C": {"prefactor_THz": 86.0, "log10_of_the_rate_per_second": {"r²SCAN": 3.9, "HSE06": 4.7, "DD-PBE0": 4.7, "HISS": 4.8, "HSE06, relaxed": 4.7}, "range_in_decades": 0.9, "H's_rate_over_D's": 1.3}, "250 °C": {"prefactor_THz": 76.0, "log10_of_the_rate_per_second": {"r²SCAN": 6.7, "HSE06": 7.3, "DD-PBE0": 7.3, "HISS": 7.4, "HSE06, relaxed": 7.3}, "range_in_decades": 0.6, "H's_rate_over_D's": 1.2}, "400 °C": {"prefactor_THz": 72.0, "log10_of_the_rate_per_second": {"r²SCAN": 8.3, "HSE06": 8.7, "DD-PBE0": 8.7, "HISS": 8.8, "HSE06, relaxed": 8.8}, "range_in_decades": 0.5, "H's_rate_over_D's": 1.1}}}, {"hop": "H moves among the metals", "saddles_on_the_way": 2, "H_moves_Å": [3.36], "film's_change": {"furthest_move": "O by 2.06 Å", "move_over_0.5_Å": "3 O and 2 Ga", "bonds_broken": "2 In–O and 1 Zn–O", "bonds_made": "2 In–O and 2 Ga–O"}, "saddle": {"its_unstable_mode_moves_most": "Ga", "hydrogen": [{"nearest_O_Å": 2.436, "its_metals": "Zn at 1.72 Å (3 O), Ga at 2.05 Å (3 O)", "Bader_charge_e": -0.47}], "moving_O's_metals": "In at 2.03 Å (5 O), In at 2.09 Å (5 O), In at 2.15 Å (6 O)", "atoms_within_3.5_Å_of_the_moving_O_xyz": "O 0.00 0.00 0.00; In 1.80 -0.57 -0.75; In -1.24 -1.62 0.47; In -0.90 1.78 0.81; O -2.04 0.10 1.57; Ga -1.01 0.83 -2.39; O 0.81 0.42 -2.57; O -0.04 -2.57 -1.03; O -1.81 1.83 -1.12; O 0.80 3.01 -0.25; O 2.44 -1.83 0.90; O 3.17 0.99 -0.37", "imaginary_wavenumber_cm⁻¹": 112}, "end": {"hydrogen_is": "H on metal", "hydrogen": [{"nearest_O_Å": 2.453, "its_metals": "Zn at 1.70 Å (3 O), Ga at 1.72 Å (4 O)", "Bader_charge_e": -0.45}]}, "end_over_the_start_eV": {"r²SCAN": 0.85, "HSE06": 0.85, "DD-PBE0": 0.92, "HISS": 0.98, "HSE06, relaxed": 0.85}, "barrier_eV": {"r²SCAN": 1.51, "HSE06": 1.54, "DD-PBE0": 1.66, "HISS": 1.79, "HSE06, relaxed": 1.54}, "barrier's_range_across_methods": {"eV": 0.28, "percent_of_their_mean": 17}, "zero-point_change_eV": -0.09, "rates": {"100 °C": {"prefactor_THz": 81.0, "log10_of_the_rate_per_second": {"r²SCAN": -6.5, "HSE06": -6.8, "DD-PBE0": -8.5, "HISS": -10.2, "HSE06, relaxed": -6.9}, "range_in_decades": 3.7, "H's_rate_over_D's": 1.4}, "250 °C": {"prefactor_THz": 49.0, "log10_of_the_rate_per_second": {"r²SCAN": -0.9, "HSE06": -1.1, "DD-PBE0": -2.3, "HISS": -3.5, "HSE06, relaxed": -1.1}, "range_in_decades": 2.7, "H's_rate_over_D's": 1.2}, "400 °C": {"prefactor_THz": 39.0, "log10_of_the_rate_per_second": {"r²SCAN": 2.3, "HSE06": 2.1, "DD-PBE0": 1.2, "HISS": 0.2, "HSE06, relaxed": 2.1}, "range_in_decades": 2.1, "H's_rate_over_D's": 1.2}}}, {"hop": "from H on metal to a hydroxyl", "saddles_on_the_way": 2, "H_moves_Å": [1.88], "film's_change": {"furthest_move": "Zn by 1.13 Å", "move_over_0.5_Å": "1 Zn, 1 Ga and 1 O", "bonds_broken": "2 In–O and 2 Zn–O", "bonds_made": "1 In–O, 1 Ga–O and 1 Zn–O"}, "saddle": {"its_unstable_mode_moves_most": "H", "hydrogen": [{"nearest_O_Å": 1.375, "next_O_Å": 2.69, "between_those_O_Å": 2.95, "nearest_O's_metals": "Ga at 1.89 Å (4 O), Ga at 1.92 Å (4 O)", "its_metals": "Zn at 1.93 Å (2 O), Ga at 2.00 Å (3 O)", "Bader_charge_e": 0.07}], "atoms_within_3.5_Å_of_the_moving_H_xyz": "H 0.00 0.00 0.00; O 0.25 0.58 1.22; Zn 0.45 -0.48 -1.81; Ga -1.55 -1.12 -0.56; Ga -0.17 2.25 0.45; O -2.48 -0.50 0.92; O -0.57 -2.66 -0.22; Ga 1.90 0.23 2.14; O -1.85 2.29 -0.21; O 2.20 0.12 -2.01; O 1.40 2.75 -0.35; O 2.42 -1.47 1.51; In 3.04 1.42 -0.64; In -1.73 -0.75 2.86", "imaginary_wavenumber_cm⁻¹": 1264}, "end": {"hydrogen_is": "a hydroxyl", "hydrogen": [{"nearest_O_Å": 0.984, "next_O_Å": 2.56, "between_those_O_Å": 2.96, "nearest_O's_metals": "Ga at 1.97 Å (4 O), Ga at 1.99 Å (4 O)", "Bader_charge_e": 0.54}], "trapped_electrons": {"of_the_highest_filled_level": "Zn with 2 O has 21% (and gains 0.55 e), Ga with 3 O has 16% (and gains 0.59 e)", "closest_of_those_metals": "Zn–Ga at 2.39 Å, against 3.01 in the perfect film"}}, "end_over_the_start_eV": {"r²SCAN": 1.02, "HSE06": 0.86, "DD-PBE0": 0.95, "HISS": 1.01, "HSE06, relaxed": 0.85}, "barrier_eV": {"r²SCAN": 1.54, "HSE06": 1.49, "DD-PBE0": 1.58, "HISS": 1.65, "HSE06, relaxed": 1.48}, "barrier's_range_across_methods": {"eV": 0.17, "percent_of_their_mean": 11}, "zero-point_change_eV": -0.06, "rates": {"100 °C": {"prefactor_THz": 430.0, "log10_of_the_rate_per_second": {"r²SCAN": -6.2, "HSE06": -5.5, "DD-PBE0": -6.7, "HISS": -7.7, "HSE06, relaxed": -5.3}, "range_in_decades": 2.3, "H's_rate_over_D's": 4.1}, "250 °C": {"prefactor_THz": 150.0, "log10_of_the_rate_per_second": {"r²SCAN": -0.7, "HSE06": -0.1, "DD-PBE0": -1.1, "HISS": -1.7, "HSE06, relaxed": -0.1}, "range_in_decades": 1.7, "H's_rate_over_D's": 2.3}, "400 °C": {"prefactor_THz": 110.0, "log10_of_the_rate_per_second": {"r²SCAN": 2.5, "HSE06": 2.9, "DD-PBE0": 2.2, "HISS": 1.7, "HSE06, relaxed": 3.0}, "range_in_decades": 1.3, "H's_rate_over_D's": 1.9}}}]}], "note_on_the_runs": "A run of rough relaxations has up to four, with the time of all and the steps of the longest.", "run_times": ["rough r²SCAN relaxations of a search, in our DFT code, 9 runs (168 atoms): 245 to 835 s each on 8 vCPUs (AMD EPYC, Intel Xeon).", "rough r²SCAN bands, with their saddles and descents, in our DFT code, 20 runs (168 atoms): 252 to 2,344 s each on 8 vCPUs (AMD EPYC).", "r²SCAN saddle search and single point, in our DFT code, 4 runs (168 atoms): 328 to 380 s each on 8 vCPUs (AMD EPYC).", "single points in HSE06, DD-PBE0, HISS, with the search for lower states, in our DFT code, 5 runs (168 atoms): 40 to 59 s each on one H200.", "HSE06 saddle search and single point, in our DFT code (168 atoms): 43 s on one H100.", "r²SCAN relaxation and single point, in our DFT code, 3 runs (168 atoms): 249 to 385 s each on 8 vCPUs (AMD EPYC).", "HSE06 relaxation and single point, in our DFT code (168 atoms): 25 s on one H100.", "the whole cell's rough r²SCAN force constants, by finite differences, in our DFT code, 3 runs (168 atoms): 182 to 209 s each on one H200.", "HSE06 saddle search and single point, in our DFT code, 2 runs (168 atoms): 33 s each on one H200.", "single points in HSE06, DD-PBE0, HISS, with the search for lower states, in our DFT code (168 atoms): 52 s on one H100.", "HSE06 relaxation and single point, in our DFT code, 2 runs (168 atoms): 23 to 31 s each on one H200.", "the whole cell's rough r²SCAN force constants, by finite differences, in our DFT code (168 atoms): 236 s on one H100."]}